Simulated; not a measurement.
{"formula": "SrSb2S4", "space_group": "P2_1/c", "property": "band gap", "method": {"name": "HSE06, without phonons or spin–orbit coupling, but for the values that name the coupling", "program": "dft", "known_error": "In our tests on 150 semiconductors to which it gave 1 to 4 eV, HSE06 missed the measured gap by 0.3 eV on average, and was up to about 1 eV too narrow in ionic ones."}, "notes": ["HSE06's band edges were sought on its k-mesh, at points where the ground state's bands lie at or near their edges, and where its own levels pointed to a narrower gap. So a place that symmetry doesn't fix is usually taken from those bands, and is only rough.", "The change that spin–orbit coupling makes to the gap is from HSE06 made self-consistent with it.", "Coordinates of k are in the reciprocal axes of the conventional cell."], "values": {"band_gap_eV": 2.09, "gap_type": "indirect", "valence_top_at": "zone-boundary point k = (0.5, 0, 0)", "conduction_bottom_at": "near k = (0, 0.4, 0)", "least_direct_gap_eV": 2.19, "least_direct_gap_at": "near k = (0.34, 0.17, −0.64)", "band_gap_with_spin_orbit_eV": 2.05, "least_direct_gap_with_spin_orbit_eV": 2.15}, "structure": {"cell": {"a": 8.779, "b": 8.041, "c": 20.27, "beta": 100.05}, "sites": [["Sr", "4e", 0.0096, 0.0387, 0.2944], ["Sr", "4e", 0.4872, 0.5456, 0.1964], ["Sb", "4e", 0.0743, 0.7054, 0.967], ["Sb", "4e", 0.1988, 0.5294, 0.6245], ["Sb", "4e", 0.3559, 0.1496, 0.5023], ["Sb", "4e", 0.349, -0.0019, 0.8843], ["S", "4e", 0.0022, 0.1617, 0.1556], ["S", "4e", 0.1298, 0.5019, 0.0762], ["S", "4e", 0.1581, 0.1438, 0.9719], ["S", "4e", 0.2434, 0.6842, 0.7309], ["S", "4e", 0.2715, 0.5438, 0.9069], ["S", "4e", 0.2675, 0.157, 0.7823], ["S", "4e", 0.4226, 0.16, 0.1567], ["S", "4e", 0.4585, 0.713, 0.5661]], "relaxed_in": "r²SCAN+rVV10", "starting_structure": "a guess, made by putting other elements into another crystal's structure, and relaxing or resizing it with learned potentials"}, "ground_state": {"method": "r²SCAN+rVV10", "program": "dft", "energy_above_hull_meV_per_atom": 0, "band_gap_eV": 1.66, "band_gap_with_spin_orbit_eV": 1.63, "magnetic_order": "none"}, "run_times": {"this_property": ["HSE06 single point with band energies, 2 runs (56 atoms, 4 k-points): 53 s (bands at 3 k-points) and 78 s (bands at 9 k-points) on 32 vCPUs (AMD EPYC).", "HSE06+SOC single point with band energies (56 atoms, 4 k-points, bands at 3 k-points): 8.3 min on 32 vCPUs (AMD EPYC).", "Together these used 5.6 vCPU-hours."]}}